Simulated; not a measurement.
{"series": "Wet etching by H₂O₂ with F⁻, as an oxidant, with 3 further water molecules: Si–SiH₃, with OH or SiH₃ on the centre", "what_changes": "the number of SiH₃ groups on the centre", "about": "These values are gathered from the members' own records, and the series may have further members that aren't given here. A pair of members is compared in the methods that have both. The methods disagree on it if two put it in opposite orders, each by more than any stated margin, and it's otherwise too close to tell if one is within that margin. Signs are counted likewise. A percentage is null where the mean size is within the margin. Agreement between methods doesn't show that they're right.", "quantities": [{"quantity": "the free-energy barrier at 25 °C, in kJ/mol, as the largest rise from the separate reactants, their complex or an intermediate", "methods_and_checks": ["Each cluster is a free molecule, whose name gives the bond that breaks after a dash, or as atoms 1 and 2 of its SMILES, and one step's rate isn't a film's etch rate. The functionals' values are def2-TZVPD single points by PySCF 2.15.1, in SMD water unless another continuum is named, on B3LYP-D4's structures, which a learned potential proposed, and with B3LYP-D4's vibrations. Any CCSD(T) is Psi4 1.11's DLPNO, with MP2's correction to the basis limit and ωB97M-V's solvation. The separate reactants are the cluster alone, and the etchant with its waters, each at 1 mol/L but for water, which is pure. Every method's barrier is along the path whose top is the lowest found by ωB97M-V, though it may start from a minimum beside that path, and every method's highest free energy is on that same path, which needn't be the lowest by the other methods. These calculations missed their check against measurements. ωB97M-V's barriers are 13 kJ/mol (17%) off on average for molecules in water, and order 49 of 53 clearly different pairs rightly, but its differences are about as far off as the measured ones are large. Against films' etch rates it's 27 kJ/mol (30%) off for Si, Ge and their compounds, and 44 (54%) too low for metals' oxides. It orders only 24 of 35 clear pairs of films rightly, and wrongly makes nitride faster than silica in dilute HF, and Ge slower than Si in H₂O₂.", "In our oxidations by peroxides, ωB97M-V is on average 14 kJ/mol (about 12% of the barrier) above CCSD(T) at 100 highest saddles whose O–O is over 1.7 Å, by up to 49, but on average level with it at 292 shorter ones. So a barrier with a long O–O is probably too high, and its choice between two mechanisms with unlike O–O lengths is unreliable.", "The products' complex is the lowest oxidised form that was found, which may lie further steps beyond the last saddle.", "The etchant's parts start together, and the cost of bringing them together from a dilute bath is left out."], "members": [{"member": "Si(OH)₃–SiH₃", "note": "Oxidation in several steps. Its zero leaves out the coming together of F⁻ and H₂O₂ from a dilute bath, whose free energy is −6 kJ/mol by ωB97M-V at 1 mol/L, from three waters round each.", "ωB97M-V": 95.0, "PBE0-D3(BJ)": 82.9, "r²SCAN-D4": 56.9, "LC-ωPBE-D3(BJ)": 123.6, "CCSD(T)": 87.5, "ωB97M-V in C-PCM": 80.8}, {"member": "Si(SiH₃)(OH)₂–SiH₃", "note": "Oxidation in several steps. Its zero leaves out the coming together of F⁻ and H₂O₂ from a dilute bath, whose free energy is −6 kJ/mol by ωB97M-V at 1 mol/L, from three waters round each.", "ωB97M-V": 75.5, "PBE0-D3(BJ)": 68.3, "r²SCAN-D4": 56.4, "LC-ωPBE-D3(BJ)": 98.8, "ωB97M-V in C-PCM": 59.4}, {"member": "Si(SiH₃)₂(OH)–SiH₃", "note": "Oxidation in several steps. Its zero leaves out the coming together of F⁻ and H₂O₂ from a dilute bath, whose free energy is −6 kJ/mol by ωB97M-V at 1 mol/L, from three waters round each.", "ωB97M-V": 94.9, "PBE0-D3(BJ)": 85.7, "r²SCAN-D4": 63.8, "LC-ωPBE-D3(BJ)": 118.4, "ωB97M-V in C-PCM": 79.4}, {"member": "Si(SiH₃)₃–SiH₃", "note": "Oxidation in several steps. Its zero leaves out the coming together of F⁻ and H₂O₂ from a dilute bath, whose free energy is −6 kJ/mol by ωB97M-V at 1 mol/L, from three waters round each.", "ωB97M-V": 103.6, "PBE0-D3(BJ)": 102.9, "r²SCAN-D4": 81.3, "LC-ωPBE-D3(BJ)": 145.7, "ωB97M-V in C-PCM": 101.9}], "agreement": {"margin": 4.0, "all methods": {"on_each_member's_sign": {"agree": 4, "disagree": 0}, "on_each_pair's_order": {"agree": 4, "disagree": 1, "too_close_to_tell": 1}}, "PBE0-D3(BJ) against ωB97M-V": {"on_each_member's_sign": {"agree": 4, "disagree": 0}, "on_each_pair's_order": {"agree": 5, "disagree": 0, "too_close_to_tell": 1}, "mean_difference": -7.3, "mean_absolute_difference_as_percent_of_the_mean_size": 7.9, "mean_absolute_difference_in_changes_between_members_as_percent_of_their_mean_size": 42.9}, "r²SCAN-D4 against ωB97M-V": {"on_each_member's_sign": {"agree": 4, "disagree": 0}, "on_each_pair's_order": {"agree": 4, "disagree": 0, "too_close_to_tell": 2}, "mean_difference": -27.7, "mean_absolute_difference_as_percent_of_the_mean_size": 30.0, "mean_absolute_difference_in_changes_between_members_as_percent_of_their_mean_size": 78.0}, "LC-ωPBE-D3(BJ) against ωB97M-V": {"on_each_member's_sign": {"agree": 4, "disagree": 0}, "on_each_pair's_order": {"agree": 5, "disagree": 0, "too_close_to_tell": 1}, "mean_difference": 29.4, "mean_absolute_difference_as_percent_of_the_mean_size": 31.8, "mean_absolute_difference_in_changes_between_members_as_percent_of_their_mean_size": 72.9}, "ωB97M-V in C-PCM against ωB97M-V": {"on_each_member's_sign": {"agree": 4, "disagree": 0}, "on_each_pair's_order": {"agree": 5, "disagree": 0, "too_close_to_tell": 1}, "mean_difference": -11.9, "mean_absolute_difference_as_percent_of_the_mean_size": 12.9, "mean_absolute_difference_in_changes_between_members_as_percent_of_their_mean_size": 52.7}}}, {"quantity": "the path's highest free energy above the separate reactants at 25 °C, in kJ/mol", "methods_and_checks": ["Each cluster is a free molecule, whose name gives the bond that breaks after a dash, or as atoms 1 and 2 of its SMILES, and one step's rate isn't a film's etch rate. The functionals' values are def2-TZVPD single points by PySCF 2.15.1, in SMD water unless another continuum is named, on B3LYP-D4's structures, which a learned potential proposed, and with B3LYP-D4's vibrations. Any CCSD(T) is Psi4 1.11's DLPNO, with MP2's correction to the basis limit and ωB97M-V's solvation. The separate reactants are the cluster alone, and the etchant with its waters, each at 1 mol/L but for water, which is pure. Every method's barrier is along the path whose top is the lowest found by ωB97M-V, though it may start from a minimum beside that path, and every method's highest free energy is on that same path, which needn't be the lowest by the other methods. These calculations missed their check against measurements. ωB97M-V's barriers are 13 kJ/mol (17%) off on average for molecules in water, and order 49 of 53 clearly different pairs rightly, but its differences are about as far off as the measured ones are large. Against films' etch rates it's 27 kJ/mol (30%) off for Si, Ge and their compounds, and 44 (54%) too low for metals' oxides. It orders only 24 of 35 clear pairs of films rightly, and wrongly makes nitride faster than silica in dilute HF, and Ge slower than Si in H₂O₂.", "In our oxidations by peroxides, ωB97M-V is on average 14 kJ/mol (about 12% of the barrier) above CCSD(T) at 100 highest saddles whose O–O is over 1.7 Å, by up to 49, but on average level with it at 292 shorter ones. So a barrier with a long O–O is probably too high, and its choice between two mechanisms with unlike O–O lengths is unreliable.", "The products' complex is the lowest oxidised form that was found, which may lie further steps beyond the last saddle.", "The etchant's parts start together, and the cost of bringing them together from a dilute bath is left out."], "members": [{"member": "Si(OH)₃–SiH₃", "ωB97M-V": 95.0, "PBE0-D3(BJ)": 82.9, "r²SCAN-D4": 56.9, "LC-ωPBE-D3(BJ)": 123.6, "CCSD(T)": 87.5, "ωB97M-V in C-PCM": 80.8}, {"member": "Si(SiH₃)(OH)₂–SiH₃", "ωB97M-V": 75.5, "PBE0-D3(BJ)": 68.3, "r²SCAN-D4": 56.4, "LC-ωPBE-D3(BJ)": 98.8, "ωB97M-V in C-PCM": 59.4}, {"member": "Si(SiH₃)₂(OH)–SiH₃", "ωB97M-V": 94.9, "PBE0-D3(BJ)": 85.7, "r²SCAN-D4": 63.8, "LC-ωPBE-D3(BJ)": 118.4, "ωB97M-V in C-PCM": 79.4}, {"member": "Si(SiH₃)₃–SiH₃", "ωB97M-V": 103.6, "PBE0-D3(BJ)": 102.9, "r²SCAN-D4": 81.3, "LC-ωPBE-D3(BJ)": 145.7, "ωB97M-V in C-PCM": 101.9}], "agreement": {"margin": 4.0, "all methods": {"on_each_member's_sign": {"agree": 4, "disagree": 0}, "on_each_pair's_order": {"agree": 4, "disagree": 1, "too_close_to_tell": 1}}, "PBE0-D3(BJ) against ωB97M-V": {"on_each_member's_sign": {"agree": 4, "disagree": 0}, "on_each_pair's_order": {"agree": 5, "disagree": 0, "too_close_to_tell": 1}, "mean_difference": -7.3, "mean_absolute_difference_as_percent_of_the_mean_size": 7.9, "mean_absolute_difference_in_changes_between_members_as_percent_of_their_mean_size": 42.9}, "r²SCAN-D4 against ωB97M-V": {"on_each_member's_sign": {"agree": 4, "disagree": 0}, "on_each_pair's_order": {"agree": 4, "disagree": 0, "too_close_to_tell": 2}, "mean_difference": -27.7, "mean_absolute_difference_as_percent_of_the_mean_size": 30.0, "mean_absolute_difference_in_changes_between_members_as_percent_of_their_mean_size": 78.0}, "LC-ωPBE-D3(BJ) against ωB97M-V": {"on_each_member's_sign": {"agree": 4, "disagree": 0}, "on_each_pair's_order": {"agree": 5, "disagree": 0, "too_close_to_tell": 1}, "mean_difference": 29.4, "mean_absolute_difference_as_percent_of_the_mean_size": 31.8, "mean_absolute_difference_in_changes_between_members_as_percent_of_their_mean_size": 72.9}, "ωB97M-V in C-PCM against ωB97M-V": {"on_each_member's_sign": {"agree": 4, "disagree": 0}, "on_each_pair's_order": {"agree": 5, "disagree": 0, "too_close_to_tell": 1}, "mean_difference": -11.9, "mean_absolute_difference_as_percent_of_the_mean_size": 12.9, "mean_absolute_difference_in_changes_between_members_as_percent_of_their_mean_size": 52.7}}}]}